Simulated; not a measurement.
{"formula": "Na4ScSbO6", "space_group": "C2", "property": "elastic stiffness", "method": {"name": "r²SCAN, from the stresses under strains of about 1% with the atoms relaxed, at 0 K", "program": "dft", "known_error": "In our tests of r²SCAN on semiconductors and insulators without moments, the bulk modulus was typically 6% from the measured one (167 crystals), and the shear modulus 4%, mostly too high (57)."}, "notes": ["The constants are the independent ones, in Voigt's notation, with x along a and y in the plane of a and b.", "The first three moduli are a polycrystal's, as Hill's means of Reuss's and Voigt's bounds, and they give the sound speeds and the Debye temperature. The hydrostatic bulk modulus is a single crystal's, in the limit of zero pressure. The minimum conductivity is Cahill's estimate of what vibrations alone would carry in the same solid fully disordered, at high temperature, and isn't the crystal's.", "An elastically stable crystal can still have unstable vibrations.", "The values leave out spin–orbit coupling.", "The remaining notes are on the crystal's structure and ground state.", "The gap in r²SCAN is typically 20 to 30% too narrow, by our tests."], "values": {"bulk_modulus_GPa": 91.7, "shear_modulus_GPa": 60.8, "young_modulus_GPa": 149, "poisson_ratio": 0.23, "elastically_stable": true, "elastic_constants_GPa": {"C11": 214, "C12": 63.3, "C13": 31.7, "C22": 217, "C23": 29.0, "C33": 163, "C44": 40.4, "C55": 45.8, "C66": 75.5, "C15": 6.7, "C25": -1.5, "C35": 1.7, "C46": -3.1}, "density_g_per_cm3": 4.14, "hydrostatic_bulk_modulus_GPa": 90.0, "bulk_modulus_bounds_GPa": [90.0, 93.5], "shear_modulus_bounds_GPa": [58.0, 63.6], "universal_anisotropy_index": 0.53, "bulk_over_shear_modulus": 1.51, "young_moduli_along_x_y_z_GPa": [191, 196, 156], "linear_compressibilities_along_x_y_z_per_TPa": [3.05, 3.04, 5.02], "longitudinal_sound_speed_km_per_s": 6.46, "transverse_sound_speed_km_per_s": 3.83, "mean_sound_speed_km_per_s": 4.24, "debye_temperature_K": 554, "minimum_lattice_thermal_conductivity_W_per_m_K": 1.5}, "structure": {"cell": {"a": 5.516, "b": 9.53, "c": 5.729, "beta": 109.2}, "sites": [["Na", "2a", 0, 0, 0], ["Na", "2a", 0, 0.3165, 0], ["Na", "2a", 0, 0.657, 0], ["Na", "2b", 0, 0.1584, 0.5], ["Sc", "2b", 0, 0.8258, 0.5], ["Sb", "2b", 0, 0.491, 0.5], ["O", "4c", 0.2008, 0.6503, 0.7102], ["O", "4c", 0.2313, 0.4771, 0.2928], ["O", "4c", 0.2444, 0.3474, 0.7105]], "relaxed_in": "r²SCAN", "starting_structure": "a guess, made by putting other elements into another crystal's structure, and relaxing or resizing it with learned potentials"}, "ground_state": {"method": "r²SCAN", "program": "dft", "energy_above_hull_meV_per_atom": 0, "magnetic_order": "none"}, "run_times": {"this_property": ["r²SCAN relaxation in a fixed cell for the elastic constants, 9 runs (12 atoms, 135 k-points): from 15 s (1 step) to 66 s (5 steps) on 16 vCPUs, summing to 4.2 min."]}}